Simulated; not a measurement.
{"property": "wetting of a surface by a metal: the energies of its first pseudomorphic layers", "metal": "Ru", "substrate": "Au(100)", "series": ["Whole layers on Au(100), by the metal", "Whole layers of Ru, by the substrate"], "slab": "The slab was cut from the bulk crystal, and its lowest 2 atoms are held. Its cell has 9 atoms.", "method": "Plane-wave PAW DFT, with a dipole correction, a 17×17 k-mesh and 0.15 eV of Gaussian smearing, from which the energies are extrapolated to none. r²SCAN+rVV10 (cutoff 450 eV) chose the structures. PBEsol (420 eV), rev-vdW-DF2 (420 eV) and RPBE (420 eV) relaxed those again wherever they give a value, with no wider search. Each of these has its own lattice constant. In the DFT code each final energy had a search for lower electronic states with collinear spins, which doesn't try every magnetic order. There is no spin–orbit, zero-point or thermal term, and no vibrations were calculated. The free atom is in each method's lowest state, which needn't be the real atom's.", "search": "Each layer has one atom in the face's smallest cell. It was relaxed from each deep hollow of the best stack so far. Each method then relaxed the best again from a shifted start with no symmetry, while the other places may be saddles. The buried layer began as the first, with its atom and the substrate's top one swapped. The face's smallest cell allows nothing with a longer period, such as a slightly denser or looser layer, a dislocation, a ripple, or an alloy or antiferromagnetic order within a layer, any of which could lie lower. The clean face is unreconstructed too, which favours wetting where the real one reconstructs.", "definitions": "A layer's energy is the best stack's with it less the best without it, for each atom, over the unstrained bulk metal. If the first is negative, a whole layer is lower than large islands on this bare surface, so the metal wets it in equilibrium. If it's positive, this pseudomorphic layer alone doesn't wet.", "known_errors": "This method missed our own mark against measurements. In r²SCAN+rVV10 the first layer's sign gave the observed growth in 29 of 35 pairs, and wrongly said 'wets' in 1 and 'does not wet' in 5, while guessing that metals alone are wetted gets 29. Most of the latter misses are cobalt's. Real growth needn't be in equilibrium, and no nitride or carbide was among those pairs. On twelve of their own faces, metals' layers, which should be zero, were within 0.04 eV of it (about 1% of their cohesive energies). The smallest cell can hold a layer that isn't stable. Growing a stack layer by layer can miss a lower one. ", "layers'_energies_over_the_bulk_metal_eV": {"layer 1": {"r²SCAN+rVV10": 1.78, "PBEsol": 2.12, "rev-vdW-DF2": 2.06, "RPBE": 1.95}, "layer 2": {"r²SCAN+rVV10": -0.18, "PBEsol": -0.41, "rev-vdW-DF2": -0.38, "RPBE": -0.31}, "layer 3": {"r²SCAN+rVV10": 0.84, "PBEsol": 0.85, "rev-vdW-DF2": 0.86, "RPBE": 0.89}}, "agreement_on_the_sign": {"layer 1": "all 4 methods agree", "layer 2": "all 4 methods agree", "layer 3": "all 4 methods agree"}, "first_layer's_change_of_the_surface_energy_J_per_m2": {"r²SCAN+rVV10": 3.4, "PBEsol": 4.07, "rev-vdW-DF2": 3.87, "RPBE": 3.55}, "first_layer's_binding_against_free_atoms_eV": {"r²SCAN+rVV10": 4.89, "PBEsol": 5.65, "rev-vdW-DF2": 5.1, "RPBE": 4.02}, "first_layer_buried_under_the_substrate's_top_layer_over_lying_on_it_eV": {"r²SCAN+rVV10": -0.74, "PBEsol": -0.9, "rev-vdW-DF2": -0.86, "RPBE": -0.83}, "free_atom's_unpaired_electrons": {"r²SCAN+rVV10": 4.0, "PBEsol": 4.0, "rev-vdW-DF2": 4.0, "RPBE": 4.0}, "bulk_metal_cohesive_energy_eV": {"r²SCAN+rVV10": 6.67, "PBEsol": 7.77, "rev-vdW-DF2": 7.16, "RPBE": 5.98}, "in_r²SCAN+rVV10": {"surface_cell_ang": [[2.9, 0.0], [0.0, 2.9]], "bulk_metal": "hcp, with a = 2.697 Å and c = 4.253 Å", "principal_strains_of_the_layers_percent": {"against bcc (100) at the same volume per atom": [-3.1, -3.1]}, "clean_slab": {"work_function_eV": 5.17}, "with 1 layer": {"neighbours_beneath_from_the_first_layer_up": ["4 Au at 2.79 Å, and straight above Au at a depth of 3.96 Å"], "bader_charges_from_the_first_layer_up_e": [0.19], "Hirshfeld_moments_from_the_first_layer_up_muB": [2.3], "top_layer's_d_band_centre_within_-10_to_8_eV_of_the_Fermi_level_eV": -1.16, "work_function_eV": 4.64, "atoms_ang": ["Au 0.000 0.000 2.000", "Au 1.450 1.450 4.050", "Au 0.000 0.000 6.100", "Au 1.450 1.450 8.157", "Au 0.000 0.000 10.211", "Au 1.450 1.450 12.268", "Au 0.000 0.000 14.320", "Au 1.450 1.450 16.377", "Au 0.000 0.000 18.454", "Ru 1.450 1.450 20.341"]}, "with 2 layers": {"neighbours_beneath_from_the_first_layer_up": ["4 Au at 2.89 Å, and straight above Au at a depth of 4.10 Å", "4 Ru at 2.51 Å, and straight above Au at a depth of 3.49 Å"], "bader_charges_from_the_first_layer_up_e": [0.18, 0.0], "Hirshfeld_moments_from_the_first_layer_up_muB": [0.49, 0.87], "top_layer's_d_band_centre_within_-10_to_8_eV_of_the_Fermi_level_eV": -1.44, "work_function_eV": 4.65, "atoms_ang": ["Au 0.000 0.000 2.000", "Au 1.450 1.450 4.050", "Au 0.000 0.000 6.101", "Au 1.450 1.450 8.155", "Au 0.000 0.000 10.209", "Au 1.450 1.450 12.264", "Au 0.000 0.000 14.316", "Au 1.450 1.450 16.369", "Au 0.000 0.000 18.429", "Ru 1.450 1.450 20.468", "Ru 2.900 2.900 21.920"]}, "with 3 layers": {"neighbours_beneath_from_the_first_layer_up": ["4 Au at 2.83 Å, and straight above Au at a depth of 4.01 Å", "4 Ru at 2.64 Å, and straight above Au at a depth of 3.62 Å", "4 Ru at 2.63 Å, and straight above Ru at a depth of 3.31 Å"], "bader_charges_from_the_first_layer_up_e": [0.16, 0.03, -0.01], "Hirshfeld_moments_from_the_first_layer_up_muB": [0.83, 0.41, 1.5], "top_layer's_d_band_centre_within_-10_to_8_eV_of_the_Fermi_level_eV": -1.25, "work_function_eV": 4.62, "atoms_ang": ["Au 0.000 0.000 2.000", "Au 1.450 1.450 4.050", "Au 0.000 0.000 6.100", "Au 1.449 1.449 8.154", "Au -0.001 -0.001 10.208", "Au 1.449 1.449 12.262", "Au -0.002 -0.002 14.315", "Au 1.448 1.448 16.366", "Au -0.002 -0.002 18.417", "Ru 1.448 1.448 20.375", "Ru 2.897 2.897 22.041", "Ru 4.347 4.347 23.688"]}, "with the buried layer": {"top_atoms_ang": ["Au 0.000 0.000 14.312", "Au 1.450 1.450 16.371", "Ru 0.000 0.000 18.285", "Au 1.450 1.450 20.157"]}}, "run_times": ["r²SCAN+rVV10 relaxation of a bulk metal in the DFT code, 2 runs (1 to 2 atoms): 8 to 12 s each on 8 vCPUs (AMD EPYC).", "r²SCAN+rVV10 relaxation of a clean slab (9 atoms): 78 s on 16 vCPUs (AMD EPYC).", "r²SCAN+rVV10 relaxation of whole layers, with the search for lower states, in the DFT code, 4 runs (10 to 12 atoms): 229 to 325 s each on 8 vCPUs (AMD EPYC).", "r²SCAN+rVV10 relaxation of whole layers from a shifted start, with no symmetry, in the DFT code, 8 runs (10 to 12 atoms): 99 to 323 s each on 8 vCPUs (AMD EPYC).", "PBEsol relaxation of a bulk metal in the DFT code, 2 runs (1 to 2 atoms): 7 to 8 s each on 8 vCPUs (AMD EPYC).", "PBEsol relaxation of a clean slab (9 atoms): 11 s on 16 vCPUs (AMD EPYC).", "PBEsol relaxation of whole layers, with the search for lower states, in the DFT code, 4 runs (10 to 12 atoms): 60 to 130 s each on 8 vCPUs (AMD EPYC).", "PBEsol relaxation of whole layers from a shifted start, with no symmetry, in the DFT code, 4 runs (10 to 12 atoms): 75 to 172 s each on 8 vCPUs (AMD EPYC).", "rev-vdW-DF2 relaxation of a bulk metal in the DFT code, 2 runs (1 to 2 atoms): 7 to 9 s each on 8 vCPUs (AMD EPYC).", "rev-vdW-DF2 relaxation of a clean slab (9 atoms): 9 s on 16 vCPUs (AMD EPYC).", "rev-vdW-DF2 relaxation of whole layers, with the search for lower states, in the DFT code, 4 runs (10 to 12 atoms): 68 to 154 s each on 8 vCPUs (AMD EPYC).", "rev-vdW-DF2 relaxation of whole layers from a shifted start, with no symmetry, in the DFT code, 4 runs (10 to 12 atoms): 71 to 223 s each on 8 vCPUs (AMD EPYC).", "RPBE relaxation of a bulk metal in the DFT code, 2 runs (1 to 2 atoms): 7 to 8 s each on 8 vCPUs (AMD EPYC).", "RPBE relaxation of a clean slab (9 atoms): 8 s on 16 vCPUs (AMD EPYC).", "RPBE relaxation of whole layers, with the search for lower states, in the DFT code, 4 runs (10 to 12 atoms): 64 to 167 s each on 8 vCPUs (AMD EPYC).", "RPBE relaxation of whole layers from a shifted start, with no symmetry, in the DFT code, 4 runs (10 to 12 atoms): 70 to 132 s each on 8 vCPUs (AMD EPYC).", "r²SCAN+rVV10 single point of a clean slab, with the search for lower states, in the DFT code (9 atoms): 63 s on 16 vCPUs (AMD EPYC).", "r²SCAN+rVV10 states of a free atom in the DFT code (1 atoms): 40 s on 8 vCPUs (AMD EPYC).", "PBEsol single point of a clean slab, with the search for lower states, in the DFT code (9 atoms): 38 s on 16 vCPUs (AMD EPYC).", "PBEsol states of a free atom in the DFT code (1 atoms): 14 s on 8 vCPUs (AMD EPYC).", "rev-vdW-DF2 single point of a clean slab, with the search for lower states, in the DFT code (9 atoms): 39 s on 16 vCPUs (AMD EPYC).", "rev-vdW-DF2 states of a free atom in the DFT code (1 atoms): 24 s on 8 vCPUs (AMD EPYC).", "RPBE single point of a clean slab, with the search for lower states, in the DFT code (9 atoms): 40 s on 16 vCPUs (AMD EPYC).", "RPBE states of a free atom in the DFT code (1 atoms): 16 s on 8 vCPUs (AMD EPYC)."]}